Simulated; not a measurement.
{"property": "segregation of a dopant, solute or vacancy to a planar fault", "host": "RuAl", "host_structure": "B2", "fault": "antiphase boundary on (1 1 2), with a shift of 1/2[1 1 -1]", "guest": "Zr on a site of Ru", "series": ["Guests on sites of Ru at the antiphase boundary on (1 1 2), with a shift of 1/2[1 1 -1] in B2 RuAl"], "definition": "A segregation energy is that of the cell with the guest at a site, less that with it at the reference, 11.6 Å from the fault's middle. A negative one means that the fault binds the guest. As the clean fault relaxed, its two sides moved 0.5 Å sideways from the ideal structure's.", "method": "r²SCAN, with plane waves and PAW, in a fixed periodic cell of 160 sites, in which the faults lie 24 Å apart and the guest 8.4 Å from its images. The learned potential PET-MAD, which knows no charge, relaxed 15 starts, with the guest or its neighbours pushed off each site. r²SCAN relaxed every atom, from each ideal site, keeping each start's symmetry. The plane waves faded out smoothly about a cutoff of 450 eV, with Gaussian smearing of 0.2 eV, and energies are taken to zero width. It was relaxed on 3×3×1 k-points, and its energy is on 9×7×2. The DFT code's search for lower electronic states ran on each final structure, on the coarser mesh, and included magnetic ones. PBEsol and RPBE repeated the main sites as single points on r²SCAN's structures, at 360 and 360 eV. The structures were scaled by 0.998 for PBEsol and 1.013 for RPBE, which brings the pure host to that functional's own volume. There is no spin–orbit coupling, and no vibration or temperature. Neighbours are listed out to 3.15 Å, or to 1.22 times the nearest one's distance if that is more.", "known_errors": "These segregation energies haven't been checked against measurements. Wider or longer cells, or denser k-meshes, moved the energies of ten substitutional solutes in nonmagnetic elemental metals by 0.005 eV (5%) on average, and at most by 0.02. Larger cells weren't tried in compounds. A search with three times the starts and no symmetry changed one of 13 cases drawn at random, none of them an interstitial, by over 0.01 eV. That was Ni in TiN, by 0.06, which can leave its site in several directions. A metal's expansion is an estimate, corrected by the finer mesh's stress and a guessed stiffness, and can differ by 0.05 Å from its relaxed structure's.", "segregation_energy_on_the_site_nearest_the_fault's_middle_eV": {"r2SCAN": -0.817, "PBEsol": -0.829, "RPBE": -0.749}, "agreement": "The methods agree on the sign. They span 0.08, or 10% of their mean size.", "sites": [{"height_ang": -0.59, "segregation_energy_eV": {"r2SCAN": -0.817, "PBEsol": -0.829, "RPBE": -0.749}, "r2SCAN": {"without_the_guest": {"neighbours_ang": "2 Ru at 2.499, 1 Al at 2.580, 1 Al at 2.591, 1 Al at 2.643, 2 Al at 2.650, 1 Ru at 2.697, 2 Ru at 2.894, 1 Al at 2.903, 1 Ru at 2.975", "bader_charge_e": -1.26}, "neighbours_ang": "2 Ru at 2.562, 1 Ru at 2.616, 1 Al at 2.744, 1 Al at 2.763, 2 Al at 2.802, 1 Ru at 2.896, 1 Al at 2.899, 1 Al at 2.945, 2 Ru at 3.049, 2 Al at 3.131", "move_off_the_site_ang": 0.21, "bader_charge_e": 1.33, "segregation_on_the_coarser_mesh_eV": -0.808}}, {"height_ang": -1.69, "segregation_energy_eV": {"r2SCAN": 0.468, "PBEsol": 0.416, "RPBE": 0.431}, "r2SCAN": {"without_the_guest": {"neighbours_ang": "2 Al at 2.511, 1 Al at 2.589, 1 Al at 2.594, 2 Al at 2.648, 1 Ru at 2.697, 1 Al at 2.722, 1 Al at 2.814, 2 Ru at 2.894, 1 Ru at 3.060, 2 Ru at 3.076", "bader_charge_e": -2.3}, "neighbours_ang": "1 Al at 2.705, 1 Ru at 2.712, 1 Ru at 2.746, 2 Al at 2.756, 2 Al at 2.793, 2 Al at 2.812, 2 Ru at 2.910, 2 Ru at 2.929, 1 Al at 3.144", "move_off_the_site_ang": 0.22, "bader_charge_e": 1.28, "segregation_on_the_coarser_mesh_eV": 0.474}}, {"height_ang": -3.02, "segregation_energy_eV": {"r2SCAN": 0.558}, "r2SCAN": {"without_the_guest": {"neighbours_ang": "1 Al at 2.486, 2 Al at 2.516, 1 Al at 2.580, 3 Al at 2.590, 1 Al at 2.602, 1 Ru at 2.975, 2 Ru at 2.997, 1 Ru at 3.002, 2 Ru at 3.076", "bader_charge_e": -2.39}, "neighbours_ang": "3 Al at 2.741, 4 Al at 2.768, 3 Ru at 2.801, 1 Al at 2.807, 1 Ru at 2.960, 2 Ru at 3.079", "move_off_the_site_ang": 0.1, "bader_charge_e": 1.25, "segregation_on_the_coarser_mesh_eV": 0.57}}, {"height_ang": -10.35, "segregation_energy_eV": {"r2SCAN": -0.012}, "r2SCAN": {"without_the_guest": {"neighbours_ang": "8 Al at 2.583, 6 Ru at 2.983", "bader_charge_e": -2.12}, "neighbours_ang": "2 Al at 2.758, 4 Al at 2.791, 2 Al at 2.804, 4 Ru at 2.863, 1 Ru at 2.866, 1 Ru at 2.877", "move_off_the_site_ang": 0.01, "bader_charge_e": 1.28, "segregation_on_the_coarser_mesh_eV": -0.012}}, {"height_ang": -11.57, "role": "the reference", "stands_at_eV": 0.0, "r2SCAN": {"without_the_guest": {"neighbours_ang": "8 Al at 2.583, 6 Ru at 2.983", "bader_charge_e": -2.12}, "neighbours_ang": "2 Al at 2.759, 4 Al at 2.790, 2 Al at 2.808, 5 Ru at 2.865, 1 Ru at 2.872", "move_off_the_site_ang": 0.0, "bader_charge_e": 1.28}}], "relaxation_volume_at_the_reference_from_the_cell's_pressure_r2SCAN_ang3": 10.7, "clean_fault_r2SCAN": {"energy_mJ_per_m2": 942, "expansion_along_the_normal_ang": 0.1, "volume_for_each_site_ang3": 13.33}, "perfect_crystal_r2SCAN": {"space_group": "Pm-3m (221)", "unstrained_cell_to_which_the_indices_refer": {"a_ang": 2.983, "b_ang": 2.983, "c_ang": 2.983, "alpha": 90.0, "beta": 90.0, "gamma": 90.0}, "bulk_modulus_at_fixed_shape_and_sites_GPa": 220}, "structures_r2SCAN": {"about": "The atoms are those nearest the guest, in Å from it, with z along the fault's normal.", "cell_ang": [[8.438, 0.0, 0.0], [0.0, 10.334, 0.0], [0.0, -1.344, 24.459]], "at_a_height_of_-0.59_ang": ["Zr 0.000 0.000 0.000", "Ru 2.160 0.672 1.204", "Ru -2.160 0.672 1.204", "Ru 0.000 -1.101 2.374", "Al 0.000 -2.740 -0.151", "Al 0.000 2.748 -0.288", "Al 2.224 -0.801 -1.503", "Al -2.224 -0.801 -1.503", "Ru 0.000 -1.554 -2.444", "Al 0.000 1.058 -2.699", "Al 0.000 1.532 2.515", "Ru 2.118 1.795 -1.260", "Ru -2.118 1.795 -1.260", "Al 2.107 -1.937 1.268", "Al -2.107 -1.937 1.268", "Al 2.085 3.231 1.270", "Al -2.085 3.231 1.270", "Ru 2.126 -3.384 -1.253", "Ru -2.126 -3.384 -1.253", "Ru 4.219 0.113 -0.164", "Al 2.117 -0.259 3.670", "Al -2.117 -0.259 3.670", "Ru 2.105 0.147 -3.825", "Ru -2.105 0.147 -3.825", "Ru 0.000 3.603 -2.598", "Al 0.000 -3.672 2.525", "Ru 0.000 4.132 2.324"], "at_the_reference": ["Zr 0.000 0.000 0.000", "Al 0.000 2.758 -0.003", "Al 0.000 -2.760 -0.004", "Al -2.272 0.937 1.318", "Al 2.272 0.937 1.318", "Al -2.271 -0.936 -1.324", "Al 2.271 -0.936 -1.324", "Al 0.000 0.935 -2.647", "Al 0.000 -0.936 2.647", "Ru -2.025 -1.650 1.174", "Ru 2.025 -1.650 1.174", "Ru 0.000 1.647 2.345", "Ru -2.025 1.650 -1.179", "Ru 2.025 1.650 -1.179", "Ru 0.000 -1.649 -2.352", "Ru 4.219 -0.002 -0.002", "Ru -2.117 3.465 1.227", "Ru 2.117 3.465 1.227", "Ru 0.000 -3.463 2.452", "Ru -2.117 -3.464 -1.234", "Ru 2.117 -3.464 -1.234", "Ru 0.000 3.462 -2.457", "Ru -2.118 0.006 3.680", "Ru 2.118 0.006 3.680", "Ru -2.119 -0.003 -3.687", "Ru 2.119 -0.003 -3.687"]}, "run_times": ["r²SCAN relaxation of the perfect crystal, in the DFT code (2 atoms): 15 s on 8 vCPUs (AMD EPYC).", "a search of a boundary's structures on the learned potential PET-MAD (40 atoms): 31 s on 16 vCPUs (Intel Xeon).", "r²SCAN relaxation of a fault, with single points of it and of the perfect crystal, in the DFT code (40 atoms): 887 s on 16 vCPUs (AMD EPYC).", "a search of a guest's sites and forms on the learned potential PET-MAD (160 atoms): 55 s on 16 vCPUs (Intel Xeon).", "r²SCAN runs of the wide cell without a guest, in the DFT code, 2 runs (160 atoms): 171 to 278 s each on 16 vCPUs (AMD EPYC).", "r²SCAN relaxation and single point of a guest at one site, in the DFT code, 5 runs (160 atoms): 1,656 to 2,648 s each on 16 vCPUs (AMD EPYC 9755, Intel Xeon).", "PBEsol search for the perfect crystal's volume, in the DFT code (2 atoms): 6 s on 8 vCPUs (AMD EPYC).", "PBEsol single points on r²SCAN's structures, in the DFT code, 3 runs (160 atoms): 503 to 876 s each on 16 vCPUs (AMD EPYC, AMD EPYC 9755, Intel Xeon).", "RPBE search for the perfect crystal's volume, in the DFT code (2 atoms): 9 s on 8 vCPUs (AMD EPYC).", "RPBE single points on r²SCAN's structures, in the DFT code, 3 runs (160 atoms): 853 to 1,815 s each on 16 vCPUs (AMD EPYC 9755, Intel Xeon)."]}